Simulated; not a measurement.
{"material": "Cmcm ZrSi₂(001) on P-3m1 SrMg₂Sb₂(10-11)", "family": "metals on semiconductors and insulators", "design": {"substrate": "SrMg2Sb2", "film": "ZrSi2", "fit": 1}, "method": "One abrupt interface between two stoichiometric slabs in vacuum, at 0 K, with the film strained to the substrate. Indices are on the axes of each space group's standard setting. Each crystal was relaxed beforehand in r²SCAN+rVV10 in VASP. The learned potential PET-MAD ranked its faces and endings, and with D3 chose the arrangement, and but for magnetic metals and some other magnets set the film's thinning and inner displacements and each slab's far face, which DFT holds as they are. r²SCAN+rVV10 in our DFT code (PAW, 480 eV, dipole correction) relaxed up to 6 Å on each side of the interface, and the same atoms of each slab alone, for up to three pairs of endings. The values are those of the pair with the highest work of separation less the cost of its two cuts, which is the potential's less what the bare slabs gain in DFT. Band edges are those of the unstrained bulk crystals in HSE06, plus any spin–orbit shift from r²SCAN in VASP, lined up by the atoms' potentials in each slab's middle, and followed to the interface along any field there.", "check_against_measurements": {"summary": "The barriers were compared with published measurements on 249 pairs, whatever face was measured and with a pair's two barriers related by its measured gap, and were 0.45 eV off for electrons and 0.53 for holes (root mean square), with the largest misses on wide gaps. Their differences between two substrates under one metal beat predicting none, though for electrons only narrowly without the gaps of over 5 eV, but those between two metals on one substrate didn't: they were 0.44 eV off against 0.38, though 70% of those measured at 0.2 eV or more had the right sign. The works were compared with those of 62 pairs, mostly from liquid drops on ceramics or glass and then raised by 28% (the median by which the solid metals' calculated surface energies exceed their liquids' measured surface tensions), and were 0.76 J/m² too high on average, most of all on nitrides, SiC and diamond, and their differences were worse than predicting none (1.04 against 0.54 J/m²). The dipole is unchecked. Where two metals' barriers were calculated to differ by 0.65 eV or more, the measured difference was typically a third of that, so a ranking of metals is the calculation's, and may not hold in real contacts. The 25 electron barriers that were calculated at 0.6 eV or less, with 1.5 eV or more for holes, were 0.5 eV too low on average. About a fifth of the library was added after this comparison: most of its magnets, ordered alloys and semimetals, every crystal of over 24 atoms, and those with Pr, Nd or a noble gas. Eleven electron barriers with those metals, seven of them Cr's, were then 0.77 eV off, or 0.43 without Cr on BN, which was 2.2 eV too low. Three more were stopped unfinished.", "properties": {"electron barrier": {"bar": "missed, with an error in a change of substrate of 0.63 eV, against a bar of 0.40 and 1.31 for predicting no change", "least_change_taken_as_resolved": "0.65 eV"}, "hole barrier": {"bar": "missed, with an error in a change of substrate of 0.80 eV, against a bar of 0.40 and 1.71 for predicting no change", "least_change_taken_as_resolved": "0.8 eV"}}, "failed": {"a barrier's change between two metals on one substrate": "an error of 0.44 eV, against a bar of 0.40 and 0.38 for predicting no change", "work of separation": "an error in a change of 1.04 J/m², against a bar of 0.45 and 0.54 for predicting no change"}}, "known_limit": "Against measurements of liquid metals on crystals with a gap, this method's works of separation did worse than predicting no change. They are those of ideal, clean faces, and can be many times the measured ones, above all on diamond, SiC and nitrides.", "warnings": ["Nothing tests how far the two crystals would react in time, or whether this interface could be grown. Other faces, endings or oxygen contents can give very different values."], "substrate": {"formula": "SrMg2Sb2", "space_group": "P-3m1", "lattice_lengths_A": [4.714, 4.714, 7.824], "face": "(10-11)", "cells_in_the_ending": 1, "outer_planes_before_relaxing": "Mg, SrSb at 0.9 Å, Sb at 1.3 Å, Mg at 2.1 Å", "on_the_relaxed_bare_face": "each element's outermost atom lies at a depth of 0.0 Å for Mg, 0.3 Å for Sb and 0.7 Å for Sr", "hse06_gap_eV": 1.29, "r2scan_rvv10_gap_without_spin_orbit_coupling_eV": 1.3, "spin_orbit_coupling_included": true, "bare_ionisation_energy_eV": 3.9, "bare_electron_affinity_eV": 2.6}, "film": {"formula": "ZrSi2", "space_group": "Cmcm", "lattice_lengths_A": [3.682, 14.811, 3.664], "face": "(001)", "cells_in_the_ending": 1, "outer_planes_before_relaxing": "ZrSi₂, ZrSi₂ at 1.8 Å", "on_the_relaxed_bare_face": "each element's outermost atom lies at a depth of 0.0 Å for Si and 0.2 Å for Zr", "note": "The lattice lengths are the unstrained crystal's, and the bare levels the strained film's.", "bare_work_function_eV": 4.42}, "fit": "3 cells of ZrSi₂(001) on 2 of SrMg₂Sb₂(10-11), with [3-10] along [2-1-1-3], in 83.2 Å² and 133 atoms; the film is strained by +3.1% and −1.4% in the plane and −0.5% along its normal", "values": {"electron_barrier_eV": 1.11, "hole_barrier_eV": 0.18, "work_of_separation_J_per_m2": 0.9, "shortest_distance_across_A": 2.67, "interface_dipole_eV": 0.71}, "standard_errors": {}, "definitions": {"electron_barrier_eV": "The substrate's conduction edge less the Fermi level.", "hole_barrier_eV": "The Fermi level less the substrate's valence edge.", "work_of_separation_J_per_m2": "The energy to part the interface into two relaxed slabs, with the film still strained.", "shortest_distance_across_A": "The shortest distance between an atom of the substrate and one of the film.", "interface_dipole_eV": "How far joining raises the film's levels against the substrate's, from where a common vacuum level puts them."}, "search": ["the learned potential PET-MAD, with D3's dispersion, relaxed 32 placings, and has a work of separation of 1.10 J/m² for this one", "SrMg₂Sb₂ ends, before relaxing and in one cell of its face, in Mg, SrSb at 0.9 Å, Sb at 1.3 Å, Mg at 2.1 Å", "ZrSi₂ ends, before relaxing and in one cell of its face, in ZrSi₂, ZrSi₂ at 1.8 Å"], "other_endings": [], "bonding": "shortest distance across 2.67 Å (Si–Mg, the film's atom first); contacts within 1.17 times their covalent radii and 0.7 Å of both atoms' shortest: Si–Mg 4.8 per nm² at 2.67–2.92 Å, Zr–Sb 2.4 per nm² at 2.93–3.18 Å, Zr–Mg 1.2 per nm² at 3.25 Å, Si–Sr 2.4 per nm² at 3.27–3.34 Å, Zr–Sr 1.2 per nm² at 3.51 Å", "structure": {"cell_A": [[2.357, 8.825, 0.0], [-9.427, 0.0, 0.0], [0.0, 0.0, 50.4]], "symbols": "Mg Sb Sr Sb Mg Mg Sb Sr Sb Mg Mg Sb Sr Sb Mg Mg Sb Sr Sb Mg Mg Sb Sr Sb Mg Mg Sb Sr Sb Mg Mg Sb Sr Sb Mg Mg Sb Sr Sb Mg Mg Sb Sr Sb Mg Mg Sb Sr Sb Mg Mg Sb Sr Sb Mg Mg Sb Sr Sb Mg Mg Sb Sr Sb Mg Mg Sb Sr Sb Mg Zr Si Si Zr Si Si Zr Si Si Zr Si Si Zr Si Si Zr Si Si Zr Si Si Zr Si Si Zr Si Si Zr Si Si Zr Si Si Zr Si Si Zr Si Si Zr Si Si Zr Si Si Zr Si Si Zr Si Si Zr Si Si Zr Si Si Zr Si Si Zr Si Si", "substrate_atoms": 70, "positions_from_the_learned_potential_A": [[-4.71, 2.51, 6.95], [-2.36, 3.94, 7.31], [-4.71, 6.35, 7.67], [-2.36, 8.71, 7.83], [-2.36, 1.26, 8.72], [-2.35, 4.35, 10.16], [-4.71, 5.8, 10.96], [-2.36, 8.23, 11.22], [-2.36, 1.8, 11.51], [-4.71, 3.22, 12.3], [-4.71, 6.26, 13.79], [-2.36, 7.68, 14.58], [-2.36, 1.27, 14.86], [-4.71, 3.69, 15.13], [-2.36, 5.11, 15.92], [-2.36, 8.15, 17.41], [-2.36, 0.75, 18.2], [-4.71, 3.16, 18.47], [-2.36, 5.58, 18.75], [-4.71, 7.0, 19.54], [-2.36, 1.21, 21.03], [-4.71, 2.63, 21.82], [-2.36, 5.05, 22.09], [-4.71, 7.46, 22.37], [-4.71, 0.06, 23.16], [-4.71, 3.1, 24.65], [-2.36, 4.52, 25.44], [-4.72, 6.94, 25.71], [-4.7, 0.51, 25.94], [-2.35, 1.96, 26.76], [-2.42, 5.01, 28.27], [-4.68, 6.57, 29.01], [-4.63, 0.01, 29.2], [-2.46, 2.43, 29.57], [-4.64, 4.33, 30.65], [-0.0, 2.51, 6.95], [-7.07, 3.94, 7.31], [-0.0, 6.35, 7.67], [-7.07, 8.71, 7.83], [-7.07, 1.26, 8.72], [-7.07, 4.35, 10.16], [-0.0, 5.8, 10.96], [-7.07, 8.23, 11.22], [-7.07, 1.8, 11.51], [0.0, 3.22, 12.3], [-0.0, 6.26, 13.79], [-7.07, 7.68, 14.58], [-7.07, 1.27, 14.86], [-0.0, 3.69, 15.13], [-7.07, 5.11, 15.92], [-7.07, 8.15, 17.41], [-7.07, 0.75, 18.2], [-0.0, 3.16, 18.47], [-7.07, 5.58, 18.75], [0.0, 7.0, 19.54], [-7.07, 1.21, 21.03], [0.0, 2.63, 21.82], [-7.07, 5.05, 22.09], [-0.0, 7.46, 22.37], [0.0, 0.06, 23.16], [-0.0, 3.1, 24.65], [-7.07, 4.52, 25.44], [0.02, 6.9, 25.78], [-0.02, 0.5, 26.02], [-7.09, 1.91, 26.66], [-6.96, 5.07, 28.25], [0.01, 6.29, 29.19], [-7.04, 8.73, 29.81], [-6.9, 2.44, 29.4], [0.04, 3.59, 29.93], [-7.11, 2.68, 43.21], [0.4, 8.33, 43.45], [-5.2, 8.78, 43.13], [-7.03, 7.44, 41.54], [-5.32, 1.67, 41.46], [-8.84, 1.38, 41.5], [-7.13, 2.65, 39.63], [0.66, 8.47, 39.66], [-5.29, 8.72, 39.62], [-7.0, 7.45, 37.83], [-5.33, 1.65, 37.83], [-8.84, 1.38, 37.83], [-7.12, 2.66, 36.04], [0.67, 8.47, 36.03], [-5.29, 8.72, 36.04], [-7.05, 7.45, 34.12], [-5.31, 1.69, 34.22], [-8.8, 1.4, 34.16], [-7.03, 2.61, 32.31], [0.31, 8.5, 32.28], [-5.2, 8.73, 32.56], [-0.04, 5.63, 43.21], [-4.31, 2.45, 43.45], [-0.49, 2.9, 43.13], [-2.31, 1.56, 41.54], [-7.67, 4.62, 41.46], [-1.77, 4.32, 41.5], [-0.06, 5.59, 39.63], [-4.06, 2.59, 39.66], [-0.57, 2.83, 39.62], [-2.29, 1.57, 37.83], [-7.69, 4.6, 37.83], [-1.77, 4.32, 37.83], [-0.04, 5.59, 36.04], [-4.06, 2.6, 36.01], [-0.55, 2.85, 36.05], [-2.26, 1.6, 34.22], [-7.76, 4.55, 34.13], [-1.75, 4.38, 34.13], [-0.06, 5.76, 32.3], [-4.07, 2.2, 32.17], [-0.48, 2.97, 32.55], [-2.39, 8.57, 43.21], [-6.67, 5.39, 43.45], [-2.85, 5.84, 43.13], [-4.67, 4.5, 41.54], [-0.6, 7.56, 41.46], [-4.13, 7.26, 41.5], [-2.41, 8.53, 39.63], [-6.41, 5.53, 39.66], [-2.93, 5.77, 39.62], [-4.64, 4.51, 37.83], [-0.62, 7.54, 37.83], [-4.13, 7.27, 37.83], [-2.42, 8.53, 36.03], [-6.45, 5.49, 35.96], [-2.93, 5.76, 36.04], [-4.67, 4.45, 34.06], [-0.57, 7.56, 34.24], [-4.16, 7.2, 34.22], [-2.43, 8.5, 32.65], [-6.69, 5.42, 32.23], [-2.91, 5.81, 32.47]], "relaxed_positions_A": [[-4.71, 2.51, 6.95], [-2.36, 3.94, 7.31], [-4.71, 6.35, 7.67], [-2.36, 8.71, 7.83], [-2.36, 1.26, 8.72], [-2.35, 4.35, 10.16], [-4.71, 5.8, 10.96], [-2.36, 8.23, 11.22], [-2.36, 1.8, 11.51], [-4.71, 3.22, 12.3], [-4.71, 6.26, 13.79], [-2.36, 7.68, 14.58], [-2.36, 1.27, 14.86], [-4.71, 3.69, 15.13], [-2.36, 5.11, 15.92], [-2.36, 8.15, 17.41], [-2.36, 0.75, 18.2], [-4.71, 3.16, 18.47], [-2.36, 5.58, 18.75], [-4.71, 7.0, 19.54], [-2.36, 1.21, 21.03], [-4.71, 2.63, 21.82], [-2.36, 5.05, 22.09], [-4.71, 7.46, 22.37], [-4.71, 0.06, 23.16], [-4.71, 3.1, 24.65], [-2.36, 4.52, 25.44], [-4.72, 6.94, 25.68], [-4.7, 0.51, 25.95], [-2.36, 1.96, 26.75], [-2.43, 5.01, 28.25], [-4.68, 6.57, 29.0], [-4.64, 0.01, 29.18], [-2.47, 2.43, 29.57], [-4.61, 4.35, 30.68], [-0.0, 2.51, 6.95], [-7.07, 3.94, 7.31], [0.0, 6.35, 7.67], [-7.07, 8.71, 7.83], [-7.07, 1.26, 8.72], [-7.07, 4.35, 10.16], [-0.0, 5.8, 10.96], [-7.07, 8.23, 11.22], [-7.07, 1.8, 11.51], [0.0, 3.22, 12.3], [0.0, 6.26, 13.79], [-7.07, 7.68, 14.58], [-7.07, 1.27, 14.86], [0.0, 3.69, 15.13], [-7.07, 5.11, 15.92], [-7.07, 8.15, 17.41], [-7.07, 0.75, 18.2], [0.0, 3.16, 18.47], [-7.07, 5.58, 18.75], [0.0, 7.0, 19.54], [-7.07, 1.21, 21.03], [0.0, 2.63, 21.82], [-7.07, 5.05, 22.09], [0.0, 7.46, 22.37], [0.0, 0.06, 23.16], [0.0, 3.1, 24.65], [-7.07, 4.52, 25.44], [0.02, 6.91, 25.76], [-0.02, 0.51, 26.04], [-7.08, 1.92, 26.69], [-6.97, 5.08, 28.24], [0.01, 6.29, 29.22], [-7.03, 8.74, 29.79], [-6.87, 2.47, 29.44], [0.04, 3.58, 29.92], [-7.11, 2.68, 43.28], [0.4, 8.33, 43.51], [-5.21, 8.78, 43.19], [-7.03, 7.44, 41.61], [-5.32, 1.67, 41.53], [-8.84, 1.37, 41.57], [-7.13, 2.64, 39.7], [0.66, 8.47, 39.73], [-5.29, 8.71, 39.68], [-7.0, 7.45, 37.9], [-5.34, 1.65, 37.9], [-8.85, 1.38, 37.9], [-7.12, 2.66, 36.1], [0.66, 8.46, 36.08], [-5.3, 8.72, 36.08], [-7.05, 7.44, 34.17], [-5.34, 1.67, 34.28], [-8.79, 1.38, 34.19], [-7.04, 2.62, 32.36], [0.37, 8.47, 32.35], [-5.19, 8.73, 32.58], [-0.04, 5.62, 43.28], [-4.32, 2.44, 43.51], [-0.49, 2.89, 43.19], [-2.31, 1.55, 41.61], [-7.68, 4.61, 41.53], [-1.77, 4.32, 41.57], [-0.06, 5.59, 39.7], [-4.06, 2.58, 39.73], [-0.57, 2.83, 39.68], [-2.29, 1.56, 37.9], [-7.69, 4.59, 37.9], [-1.78, 4.32, 37.9], [-0.03, 5.59, 36.09], [-4.08, 2.59, 36.07], [-0.55, 2.85, 36.08], [-2.29, 1.58, 34.27], [-7.74, 4.55, 34.18], [-1.75, 4.36, 34.18], [-0.05, 5.74, 32.35], [-4.13, 2.26, 32.28], [-0.51, 2.92, 32.56], [-2.4, 8.56, 43.28], [-6.67, 5.38, 43.51], [-2.85, 5.83, 43.19], [-4.67, 4.49, 41.61], [-0.61, 7.55, 41.53], [-4.13, 7.26, 41.57], [-2.42, 8.53, 39.7], [-6.42, 5.52, 39.73], [-2.93, 5.77, 39.68], [-4.65, 4.5, 37.9], [-0.62, 7.53, 37.9], [-4.13, 7.26, 37.9], [-2.41, 8.53, 36.08], [-6.46, 5.49, 36.03], [-2.93, 5.76, 36.08], [-4.67, 4.45, 34.12], [-0.56, 7.54, 34.29], [-4.14, 7.21, 34.23], [-2.39, 8.51, 32.67], [-6.69, 5.44, 32.26], [-2.87, 5.81, 32.51]], "largest_force_eV_per_A": 0.021}, "run_times": ["structure search with the learned potential PET-MAD and D3 (133 atoms): 137 s on 16 vCPUs (AMD EPYC).", "r²SCAN+rVV10 potentials and edges of a bulk crystal in our DFT code (5 atoms): 6 s on 16 vCPUs (AMD EPYC).", "HSE06 band edges of a bulk crystal in our DFT code (5 atoms): 12 s on 16 vCPUs (AMD EPYC).", "r²SCAN+rVV10 relaxation of a slab in our DFT code, 3 runs (63 to 133 atoms): 65 to 580 s each on 16 vCPUs (Intel Xeon).", "r²SCAN+rVV10 single point of a slab in our DFT code, 3 runs (63 to 133 atoms): 53 to 600 s each on 16 vCPUs (Intel Xeon)."]}